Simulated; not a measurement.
{"property": "cleavage with guests", "host": "Cu", "host_structure": "fcc", "plane": "(1 1 1)", "guest": "Rh on Cu sites", "coverage": "4.52 per nm², which is 1 in 4 of the plane's own cells", "series": ["The cleavage of fcc Cu on (1 1 1), with guests on Cu sites, 1 in 4 cells", "The cleavage of fcc Cu on (1 1 1), with Rh on Cu sites"], "definition": "The guests lie in an ordered sheet at the cut. The work of separation is the energy to part the crystal at a cut, per unit area, and so is the sum of the two new faces' energies. The rigid one moves the two sides apart with no atom relaxed, and the traction is its slope with the opening. The relaxed work's change for each guest is the guest's energy on the new face less that in the crystal, which is the segregation energy in Rice and Wang's theory of embrittlement. A negative one weakens the crystal. The number of guests is fixed, as in a fast fracture, and every cell is neutral. The relaxed work takes them from their lowest form in the crystal to their lowest on a face, and the rigid one parts the crystal as it has relaxed around them. The rigid values are those of one cut. The cut one layer further along, or one that leaves the guests on the other half, can be weaker. Other defects of the same atoms in the crystal, such as an interstitial guest beside a vacancy, weren't searched, and may be lower. The z axis is the plane's normal, so a slab's upper face is (1 1 1).", "method": "r²SCAN in VASP 6.6.1 (a patched build), on 28 sites that are 14.4 Å thick, in a cell of 5.05 × 5.05 Å at 60°, with about 12.5 Å of vacuum once they're apart. The learned potential PET-MAD ranked the plane's cuts, of which r²SCAN's lowest was taken, and searched the clean faces for a reconstruction in this cell. It then relaxed the guest from the faces' outermost Cu sites, and from each sort of Cu site in the crystal, in 22 relaxations. r²SCAN relaxed the lowest forms, and every value and structure here is DFT's. In the crystal the plane's lattice and the cell's lean were held, and its height relaxed on the coarser mesh, so the traction at no opening isn't quite zero. Moments were tried with the guest in the crystal and on a face. Proposed forms in which a layer peels off, or a whole dense plane of a clean face slides onto other sites, were left out, since in a metastable crystal they begin another phase. The slab's middle, with 4 of its atoms, was held as in the crystal. The rest was relaxed on 36 k-points, and the energy is on 108 k-points, with Methfessel–Paxton smearing of 0.3 eV and, where its faces differ, a dipole correction. A relaxation had that only if the slab has a gap and its two vacuum levels differ by over 1 eV. The closed cell has the same points in the plane, and its cut was opened by lengthening its third vector, with fewer points along that as it opens, which can move the curve's tail by up to 3% of the work. All values are from plane waves to 600 eV and the PAW datasets Cu_GW and Rh_sv_GW. Stresses were corrected for the basis's Pulay stress. The clean cells were run without spin. PBEsol, RPBE and r²SCAN+rVV10 repeated the key energies, and the traction at r²SCAN's peak, as single points on its structures, strained to their own lattices, but for r²SCAN+rVV10, which is on r²SCAN's. The other functionals had the starting moments of r²SCAN's magnetic states, and tried no others. Bader's charges are from critic2. Neighbours are listed out to 3.08 Å, or to 1.22 times the nearest one's distance if that is more, and gaps are those on the k-mesh. There is no spin–orbit coupling, zero-point motion or temperature.", "known_errors": "On the cases calculated so far, the main method missed its check against published measurements, most of them taken from abstracts or at second hand: against solutes' measured enthalpies of segregation to elements' surfaces, the sign was right in 63 of 69. The size was off by 85% (0.33 eV) at the median of 30, and typically 1.7 times the measured one, and the order was right in 87% of the pairs whose measurements differ by over 30%. In a few tests, a finer k-mesh, a thicker slab or single points in a second code, our DFT code, moved a guest's change in the relaxed work by about 0.01 eV, or under 1% of its cell's work. A harder search of 9 random cases moved none by over 0.01 eV. Those forms are included, but a face, or a guest on a site, may have a lower one too. The changes in the rigid work and the traction depend far more on the guest's form, and on how it lies to the cut: with N in AlN, two equally low forms give the first as 0.0 and −1.0 eV. ", "change_in_the_relaxed_work_eV_per_guest": {"r2SCAN": 0.17, "PBEsol": 0.22, "RPBE": 0.22, "r2SCAN+rVV10": 0.2}, "agreement_on_that_change": "The methods agree on the sign. They span 0.05 eV, or 25% of their mean size.", "change_in_the_relaxed_work_percent": {"r2SCAN": 3.8, "PBEsol": 4.8, "RPBE": 6.8, "r2SCAN+rVV10": 3.9}, "change_in_the_rigid_work_eV_per_guest": {"r2SCAN": 0.17, "PBEsol": 0.22, "RPBE": 0.23, "r2SCAN+rVV10": 0.2}, "change_in_the_peak_traction_percent": {"r2SCAN": 7.3, "PBEsol": 8.4, "RPBE": 10.7, "r2SCAN+rVV10": 7.4}, "agreement_on_the_traction's_change": "The methods agree on the sign. They span 3.4 percentage points, or 40% of their mean size.", "relaxed_work_of_separation_J_per_m2": {"with_guests": {"r2SCAN": 3.26, "PBEsol": 3.45, "RPBE": 2.38, "r2SCAN+rVV10": 3.87}, "clean": {"r2SCAN": 3.14, "PBEsol": 3.29, "RPBE": 2.22, "r2SCAN+rVV10": 3.72}}, "peak_traction_GPa": {"with_guests": {"r2SCAN": 23.9, "PBEsol": 25.7, "RPBE": 19.2, "r2SCAN+rVV10": 25.8}, "clean": {"r2SCAN": 22.2, "PBEsol": 23.7, "RPBE": 17.3, "r2SCAN+rVV10": 24.0}}, "cut": {"bonds_broken_in_the_cell": "12 Cu–Cu of 2.53 Å", "outermost_atoms": "4 Cu on both faces", "gap_between_its_atomic_planes_ang": 2.06}, "perfect_crystal_r2SCAN": {"space_group": "Fm-3m (225)", "conventional_cell_to_which_the_indices_refer": {"a_ang": 3.573}, "atoms": [{"element": "Cu", "neighbours_ang": "12 Cu at 2.527", "bader_charge_e": 0.0}]}, "guest_in_the_crystal_r2SCAN": {"distance_from_the_cut's_middle_ang": 1.05, "neighbours_ang": "6 Cu at 2.527, 6 Cu at 2.567", "bader_charge_e": -0.44, "expansion_along_the_normal_ang": 0.06, "starts_on_the_coarser_mesh": [{"start": "one of the search's", "ended": "as the one given"}], "structure": {"cell_ang": [[5.053, 0.0, 0.0], [2.527, 4.376, 0.0], [-2.527, -1.459, 14.502]], "atoms_ang": ["Cu 1.263 0.729 1.046", "Cu 2.524 1.457 3.122", "Cu 3.790 2.188 5.181", "Cu 5.053 2.917 7.244", "Cu 6.317 3.647 9.300", "Cu 7.572 4.372 11.360", "Cu 2.519 2.922 1.070", "Cu 3.790 3.650 3.122", "Cu 5.053 4.377 5.186", "Cu 6.317 5.107 7.244", "Cu 7.578 5.837 9.308", "Cu 8.844 6.574 11.360", "Cu 10.107 7.294 13.466", "Cu 3.790 0.720 1.070", "Cu 5.056 1.457 3.122", "Cu 6.317 2.187 5.186", "Cu 7.581 2.917 7.244", "Cu 8.844 3.644 9.308", "Cu 10.115 4.372 11.360", "Cu 11.370 5.106 13.466", "Cu 5.061 2.922 1.070", "Cu 6.317 3.647 3.130", "Cu 7.581 4.377 5.186", "Cu 8.844 5.106 7.249", "Cu 10.109 5.837 9.308", "Cu 11.370 6.565 11.384", "Cu 12.634 7.294 13.466", "Rh 8.844 5.106 13.466"]}}, "guest_on_a_face_r2SCAN": {"face": "upper", "height_over_the_host's_outermost_atom_ang": 0.0, "neighbours_ang": "6 Cu at 2.527, 3 Cu at 2.542", "bader_charge_e": -0.41, "work_function_eV": {"upper_face": 4.93, "lower_face": 4.85}, "starts_on_the_coarser_mesh": [{"start": "one of the search's", "ended": "as the one given"}], "structure": {"cell_ang": [[5.053, 0.0, 0.0], [2.527, 4.376, 0.0], [0.0, 0.0, 24.9]], "atoms_ang": ["Cu 1.264 0.728 6.295", "Cu 2.528 1.458 8.336", "Cu 3.791 2.187 10.386", "Cu 5.054 2.916 12.439", "Cu 6.317 3.646 14.505", "Cu 7.579 4.374 16.551", "Cu 2.528 2.916 6.291", "Cu 3.791 3.645 8.336", "Cu 5.054 4.375 10.386", "Cu 6.317 5.104 12.439", "Cu 7.577 5.836 14.496", "Cu 8.844 6.565 16.551", "Cu 10.103 7.295 18.633", "Cu 3.791 0.729 6.291", "Cu 5.054 1.458 8.336", "Cu 6.317 2.186 10.386", "Cu 7.581 2.916 12.439", "Cu 8.844 3.641 14.496", "Cu 10.109 4.374 16.551", "Cu 11.371 5.100 18.633", "Cu 5.053 2.916 6.291", "Cu 6.317 3.646 8.337", "Cu 7.581 4.375 10.386", "Cu 8.844 5.104 12.439", "Cu 10.111 5.836 14.496", "Cu 11.371 6.563 16.571", "Cu 12.638 7.295 18.633", "Rh 8.844 5.104 18.632"]}}, "clean_slab_r2SCAN": {"work_function_eV": 4.85, "largest_move_from_the_crystal's_sites_ang": 0.03}, "rigid_opening_with_guests_r2SCAN": {"columns": ["opening_ang", "energy_J_per_m2", "traction_GPa"], "rows": ["0 | 0.0 | 0.43", "0.25 | 0.308 | 20.2", "0.45 | 0.761 | 23.9", "0.65 | 1.228 | 22.6", "0.9 | 1.742 | 18.6", "1.4 | 2.46 | 10.7", "2.2 | 3.0 | 3.9", "apart | 3.271 | –"]}, "rigid_opening_clean_r2SCAN": {"columns": ["opening_ang", "energy_J_per_m2", "traction_GPa"], "rows": ["0 | 0.0 | -0.19", "0.25 | 0.274 | 18.7", "0.45 | 0.694 | 22.2", "0.65 | 1.133 | 21.2", "0.9 | 1.622 | 17.8", "1.4 | 2.318 | 10.5", "2.2 | 2.866 | 4.09", "apart | 3.148 | –"]}, "run_times": ["r²SCAN relaxation of the crystal, in VASP (1 atoms): 227 s on 16 vCPUs (AMD EPYC).", "a search of cuts and their faces on the learned potential PET-MAD (7 atoms): 66 s on 16 vCPUs (Intel Xeon).", "r²SCAN relaxation of a slab, in VASP (7 atoms): 104 s on 16 vCPUs (AMD EPYC).", "r²SCAN relaxation of a slab, from a shake, in VASP (7 atoms): 236 s on 16 vCPUs (AMD EPYC).", "a search of faces in a wider cell on the learned potential PET-MAD (28 atoms): 185 s on 16 vCPUs (AMD EPYC).", "r²SCAN relaxation of a slab, in VASP, 2 runs (28 atoms): 208 to 426 s each on 32 vCPUs (AMD EPYC).", "r²SCAN relaxation of a slab, from a shake, in VASP (28 atoms): 1,334 s on 32 vCPUs (AMD EPYC).", "a search of a guest's sites on the learned potential PET-MAD (28 atoms): 103 s on 16 vCPUs (Intel Xeon).", "r²SCAN single point of the closed cell, in VASP, 3 runs (28 atoms): 262 to 1,011 s each on 32 vCPUs (AMD EPYC, Intel Xeon).", "r²SCAN single point of a slab, in VASP, 4 runs (28 atoms): 342 to 1,234 s each on 32 vCPUs (AMD EPYC, Intel Xeon).", "r²SCAN single point of a partly opened cut, in VASP, 12 runs (28 atoms): 322 to 792 s each on 32 vCPUs (AMD EPYC, Intel Xeon).", "PBEsol relaxation of the crystal, in VASP (1 atoms): 38 s on 16 vCPUs (AMD EPYC).", "PBEsol single point of the closed cell, in VASP, 2 runs (28 atoms): 351 to 480 s each on 32 vCPUs (AMD EPYC).", "PBEsol single point of a slab, in VASP, 4 runs (28 atoms): 250 to 600 s each on 32 vCPUs (AMD EPYC, Intel Xeon).", "PBEsol single point of a partly opened cut, in VASP, 2 runs (28 atoms): 206 to 323 s each on 32 vCPUs (AMD EPYC).", "RPBE relaxation of the crystal, in VASP (1 atoms): 43 s on 16 vCPUs (AMD EPYC).", "RPBE single point of the closed cell, in VASP, 2 runs (28 atoms): 441 to 480 s each on 32 vCPUs (AMD EPYC, Intel Xeon).", "RPBE single point of a slab, in VASP, 4 runs (28 atoms): 289 to 479 s each on 32 vCPUs (AMD EPYC).", "RPBE single point of a partly opened cut, in VASP, 2 runs (28 atoms): 220 to 268 s each on 32 vCPUs (Intel Xeon).", "r²SCAN+rVV10 single point of the closed cell, in VASP, 2 runs (28 atoms): 584 to 982 s each on 32 vCPUs (AMD EPYC).", "r²SCAN+rVV10 single point of a slab, in VASP, 4 runs (28 atoms): 476 to 602 s each on 32 vCPUs (AMD EPYC, Intel Xeon).", "r²SCAN+rVV10 single point of a partly opened cut, in VASP, 2 runs (28 atoms): 475 to 776 s each on 32 vCPUs (AMD EPYC).", "r²SCAN trial of moments, in VASP, 2 runs (28 atoms): 528 to 616 s each on 32 vCPUs (AMD EPYC).", "r²SCAN relaxation of the crystal with its guest, in VASP (28 atoms): 515 s on 32 vCPUs (AMD EPYC)."]}